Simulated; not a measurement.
{"formula": "ScTi2Sb", "space_group": "Cmcm", "property": "orbital make-up of the electronic states", "method": {"name": "r²SCAN, with Löwdin's projections of the states", "program": "our DFT code", "known_error": "In our tests on 61 crystals, our DFT code and VASP agreed within 0.05 eV on a centre and 1 point on a share nine times in ten, but another choice of orbitals often changes a share by 10 to 60% of itself, and typically moves a centre by 0.1 eV, or by 0.3 for an early metal's d and 0.7 for a metal's p."}, "notes": ["Our DFT code projects the states on free atoms' orbitals, made orthogonal by Löwdin's method, and our own script averages over energy, so counts and shares are approximate.", "A shell's centre is the mean energy of the middle 80% of its filled states, over all its element's atoms, and its marks are the means around their 10% and 90% points. Its count includes its share of the bonds, so a formally empty shell has one too.", "Energies are from the Fermi level, and states are counted down to −17 eV. A shell may have gaps between its marks, so its centre is a mean and needn't be a level. Weight in a distant band can pull a mark far out, and the centre too.", "Densities of states are of both spins, and are converged to about 5%, except beside narrow peaks and in dips. Those at the Fermi level are averaged over about 0.1 eV, so beside a steep edge they take in its tail.", "The rest of the states lies in shells that aren't named, such as most elements' outer s, or in no orbital, as between the atoms. Most metals' empty p shells aren't projected on, so their neighbours' counts and shares take in part of that weight.", "The d shell of Sc is wide enough to take in part of the neighbours' states, so its weight in the filled states and at the Fermi level can be too high.", "These states are calculated without spin–orbit coupling, which would split Sb 5p."], "caution": "The crystal's structure or ground state is in some doubt; see the notes after the results.", "values": {"filled_shells": {"Sc 3d": {"electrons_per_atom": 2.0, "centre_eV": -1.73, "lower_mark_eV": -5.7, "upper_mark_eV": -0.1}, "Ti 3d": {"electrons_per_atom": 2.9, "centre_eV": -1.26, "lower_mark_eV": -2.9, "upper_mark_eV": -0.4}, "Sb 5s": {"electrons_per_atom": 1.5, "centre_eV": -10.19, "lower_mark_eV": -10.8, "upper_mark_eV": -8.1}, "Sb 5p": {"electrons_per_atom": 4.0, "centre_eV": -3.43, "lower_mark_eV": -5.0, "upper_mark_eV": -1.8}}, "states_at_the_fermi_level_per_eV_per_atom": 0.86, "mean_states_per_eV_per_atom_in_ranges_from_the_fermi_level": {"−1.5 to 0 eV": 0.95, "−0.3 to 0 eV": 0.89, "0 to 0.3 eV": 0.65, "0 to 1.5 eV": 1.03}, "shares_at_the_fermi_level_percent": {"Ti 3d": 50, "Sc 3d": 38, "Sb 5p": 3, "the rest": 9}, "states_at_the_fermi_level_per_eV_per_atom_of_its_element": {"Sc 3d": 1.29, "Ti 3d": 0.85, "Sb 5s": 0.004, "Sb 5p": 0.11}}, "structure": {"cell": {"a": 4.032, "b": 19.91, "c": 4.028}, "sites": [["Sc", "4c", 0, 0.1926, 0.25], ["Ti", "4c", 0, 0.5517, 0.25], ["Ti", "4c", 0, 0.9476, 0.25], ["Sb", "4c", 0, 0.3402, 0.25]], "relaxed_in": "r²SCAN", "starting_structure": "a guess, made by putting other elements into another crystal's structure, and relaxing or resizing it with learned potentials"}, "ground_state": {"method": "r²SCAN", "program": "our DFT code", "energy_above_hull_meV_per_atom": 0, "magnetic_order": "antiferromagnetic", "kind_of_order_is_decided_in_this_method": false}, "notes_on_the_results": {"notes": ["Within 1.5 eV of the Fermi level the density of states, per eV and atom and averaged over about 0.1 eV, is highest (1.94) at the upper end of that range. Within 1.5 eV of the Fermi level it is lowest (0.52) at +0.60 eV.", "The remaining notes are on the crystal's structure and ground state.", "The magnetic order is undecided, since the lowest states are too close to rank with confidence. DFT often gives a metal weak moments that the real one lacks, so this one's may not be real."]}, "run_times": {"this_property": ["Our DFT code, r²SCAN single point with density of states (8 atoms, 9×9×9 k-mesh, 4,624-point k-mesh for the density of states, spin-polarised): 3.0 min on 16 vCPUs (AMD EPYC)."]}}